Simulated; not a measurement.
{"property": "nucleation of a metal on a surface: a small cluster, flat against heaped", "metal": "Ti", "atoms": 3, "substrate": "β-Si₃N₄(10-10) with 4.5 NH₂ and 4.5 NH per nm²", "series": ["Ti clusters on β-Si₃N₄(10-10) with 4.5 NH₂ and 4.5 NH per nm², by the number of atoms", "Clusters of 3 atoms on β-Si₃N₄(10-10) with 4.5 NH₂ and 4.5 NH per nm², by the metal", "Clusters of 3 Ti atoms, by the substrate"], "slab": "The slab was cut from the bulk crystal, with six planes of Si. Its lowest layers are held at the bulk's places, and their cut bonds are capped with H. Its top was annealed with the learned potential PET-MAD-S 1.6, and r²SCAN+rVV10 then chose among several forms. Its cell has 120 atoms.", "method": "Plane-wave PAW DFT, with a dipole correction, a 2×2 k-mesh and 0.03 eV of Gaussian smearing, from which the energies are extrapolated to none. r²SCAN+rVV10 (cutoff 510 eV) chose the structures. PBEsol (510 eV) and rev-vdW-DF2 (510 eV) relaxed those again wherever they give a value, with no wider search. All are on r²SCAN+rVV10's lattice. In the DFT code each final energy had a search for lower electronic states with collinear spins, which doesn't try every magnetic order. There is no spin–orbit, zero-point or thermal term, and no vibrations were calculated. The free atom is in each method's lowest state, which needn't be the real atom's.", "search": "The learned potentials PET-MAD-S v1.6.0 and PET-OMat-S v1.0.0 (with D3) and a third one relaxed 390 random, grown and altered starts, and any that split or came within 4.3 Å of its periodic image was dropped. r²SCAN+rVV10 at 450 eV on a 1×1 k-mesh shifted off Γ began to relax 22 of their low structures, and went on with 6, of which 3 had the full settings. A potential also chose some of the relaxations' steps, but every structure here ends on DFT's own forces (at most 0.06 eV/Å, or 0.08 in the other relaxed methods).", "definitions": "A cluster is heaped if an atom sits on top of others, or stands over 1.2 Å above one and clearly further from the slab, so an upright one counts. Any other is called flat, and can be tilted, puckered or even three-dimensional. Either may be a saddle. One under which a bond of the slab has parted counts apart, as reacted. Reactions, alloying and defects weren't searched for. But for their difference, the energies are of the lower of flat and heaped, and a positive binding is a gain.", "known_errors": "This method missed our own marks against measurements. In r²SCAN+rVV10, dimers' binding on metals had a median error of 47% (0.09 eV; always guessing the measured median gives 34%), too strong in 6 of 14, with the right sign in 10 of 11 changes over 0.1 eV. Lone atoms' binding, nearly all on metals, had a median error of 26% (0.53 eV; always guessing the measured median gives 15%), too strong in 21 of 26, with the right sign in 48 of 62 changes over 0.1 eV. Whether the flat cluster of six is the lower gave the observed wetting in 50 of 59 pairs, and wrongly said 'wets' in 9 and 'does not wet' in 0, while guessing that metals alone are wetted gets 50. No nitride, silica or passivated face was among these. A search of twice the effort from another seed, on 25 random pairs of this sort, ended over 0.1 eV lower for 8 of 129 structures and as much higher for 1 (by at most 1.2 eV, or 11% of that one's binding against free atoms). It found 6 forms that the first hadn't, and missed 3. With a denser mesh (and a metal one layer thicker) or a wider sheet, the binding per atom of 12 clusters of four against free atoms moved by at most 0.09 eV (2%). Heaped less flat moved by at most 0.11 eV (10% of its mean size), but for one case whose new search missed the lowest heap, by 2.0 eV.", "doubts": ["Some of these results are doubtful; see the notes after them."], "note": "Its flat form's atoms differ in height by 1.5 Å, so that form isn't a level layer.", "energies_eV": {"heaped less flat, for the whole cluster (positive if flat is lower)": {"r²SCAN+rVV10": 0.61, "rev-vdW-DF2": 0.89}, "binding per atom, against lone adatoms": {"r²SCAN+rVV10": 1.14, "PBEsol": 1.67, "rev-vdW-DF2": 1.5}, "binding of the last atom, against a lone adatom": {"r²SCAN+rVV10": 2.47, "PBEsol": 2.43, "rev-vdW-DF2": 2.78}, "energy per atom over the bulk metal": {"r²SCAN+rVV10": 2.27, "PBEsol": 2.32, "rev-vdW-DF2": 2.23}, "binding per atom, against free atoms": {"r²SCAN+rVV10": 2.61, "PBEsol": 3.5, "rev-vdW-DF2": 3.16}}, "agreement_on_the_sign": {"heaped less flat, for the whole cluster (positive if flat is lower)": "all 2 methods agree", "binding per atom, against lone adatoms": "all 3 methods agree"}, "changes_of_form": ["In PBEsol the heaped cluster reacted with the surface."], "reacted_over_the_lowest_intact_in_r²SCAN+rVV10_eV": -1.91, "structures_in_r²SCAN+rVV10": {"surface_cell_ang": [[11.56, 0.0], [-1.57, 11.45]], "flat": {"shape": "planar", "raised_atoms": 0, "distances_between_neighbours_ang": [2.38, 2.51, 2.59], "each_atom's_nearest_in_the_slab_ang": ["N 2.23, N 2.54, N 2.56", "N 2.13, N 2.24", "N 2.19"], "heights_over_the_clean_slab's_highest_atom_but_H_ang": [-0.58, 0.86, 0.96], "largest_move_of_a_slab_atom_but_H_ang": 1.46, "bader_charge_e": 1.37, "atoms'_Hirshfeld_moments_muB": [1.3, 1.2, 1.3], "moment_of_the_cell_muB": 4.0, "highest_filled_and_lowest_empty_level_on_the_mesh_from_the_vacuum_eV": [-2.64, -2.03], "binding_within_the_cluster_lifted_off_and_frozen_eV": 3.57, "binding_of_that_frozen_cluster_to_the_slab_eV": 4.25, "distance_to_its_periodic_image_ang": 9.1, "atoms_from_its_middle_ang": ["Ti -0.43 -0.86 -1.00", "Ti 1.44 0.02 0.45", "Ti -1.01 0.84 0.55"], "nearest_slab_atoms_ang": ["N 2.20 1.91 -0.18", "N -1.04 2.84 -0.35", "N 0.25 -0.05 -2.96", "N 3.34 -0.88 -0.32", "Si 1.30 1.08 -1.77", "N -0.19 -2.81 -2.61", "N -2.38 -0.91 -2.64", "H -0.25 3.31 0.10", "H -2.95 -0.53 -1.88", "H 4.09 -0.30 0.07", "H -1.88 3.38 -0.07", "H 3.20 2.00 -0.30", "Si 0.85 -1.60 -3.36", "H 1.86 2.78 0.22", "Si -1.37 0.32 -3.36", "H 0.38 -3.41 -2.02", "H 3.62 -1.82 -0.05", "Si 3.44 -0.77 -2.11"]}, "heaped": {"shape": "planar", "raised_atoms": 1, "distances_between_neighbours_ang": [2.25, 2.45, 2.71], "each_atom's_nearest_in_the_slab_ang": ["N 2.25, N 2.35", "H 3.23", "H 2.11, N 2.27, N 2.30"], "heights_over_the_clean_slab's_highest_atom_but_H_ang": [0.56, 1.68, -0.49], "largest_move_of_a_slab_atom_but_H_ang": 0.28, "bader_charge_e": 0.5, "atoms'_Hirshfeld_moments_muB": [2.1, 1.8, 1.5], "moment_of_the_cell_muB": 6.0, "highest_filled_and_lowest_empty_level_on_the_mesh_from_the_vacuum_eV": [-2.88, -1.97], "binding_within_the_cluster_lifted_off_and_frozen_eV": 3.7, "binding_of_that_frozen_cluster_to_the_slab_eV": 3.52, "distance_to_its_periodic_image_ang": 9.3, "atoms_from_its_middle_ang": ["Ti -0.41 -1.49 -0.02", "Ti 0.42 0.52 1.10", "Ti 0.00 0.97 -1.07"], "nearest_slab_atoms_ang": ["H 1.24 -0.52 -1.89", "N -2.53 -2.04 -0.57", "N 0.96 -0.07 -2.84", "N -1.24 1.84 -2.80", "N -0.26 -3.77 -0.55", "H -1.93 2.35 -2.24", "H -1.07 -4.19 -0.11", "H -2.82 -2.98 -0.29", "H -3.26 -1.41 -0.21", "N -0.85 -2.20 -2.78", "N 1.45 2.69 -2.96", "H 1.76 3.20 -0.12", "H 0.54 -4.34 -0.24", "Si -2.48 -1.84 -2.32", "Si 2.03 1.12 -3.47", "Si -0.16 3.05 -3.48", "Si -0.27 -3.76 -2.31"]}, "reacted": {"shape": "planar", "distances_between_neighbours_ang": [2.54, 2.68, 2.7], "each_atom's_nearest_in_the_slab_ang": ["H 1.94, N 2.14, N 2.34", "H 1.95, N 2.16, N 2.30", "H 1.95, N 2.27, N 2.27"], "heights_over_the_clean_slab's_highest_atom_but_H_ang": [-0.52, -0.53, 0.62], "slab_bonds_parted": {"H–N": 1}, "largest_move_of_a_slab_atom_but_H_ang": 0.34, "bader_charge_e": 1.92, "atoms'_Hirshfeld_moments_muB": [1.7, 1.6, -1.7], "moment_of_the_cell_muB": 2.0, "highest_filled_and_lowest_empty_level_on_the_mesh_from_the_vacuum_eV": [-2.71, -2.06], "distance_to_its_periodic_image_ang": 9.3, "atoms_from_its_middle_ang": ["Ti 0.52 -1.36 -0.38", "Ti -1.41 0.30 -0.39", "Ti 0.89 1.06 0.77"], "nearest_slab_atoms_ang": ["H -0.35 -0.41 1.08", "N -0.47 -0.59 -2.12", "N 3.06 1.36 0.17", "N 1.03 3.25 0.18", "N -2.63 1.31 -2.06", "N 1.72 -2.48 -2.04", "H -3.30 1.80 -1.46", "H 2.32 -3.09 -1.48", "H 3.60 0.54 0.49", "H 0.22 3.76 0.53", "H 1.85 3.71 0.58", "H 3.49 2.17 0.63", "Si 0.57 0.60 -2.72", "N 2.25 0.29 -2.31", "N 0.04 2.22 -2.31", "H -3.75 -1.58 0.64", "H -1.50 -3.62 0.68", "Si -1.59 2.54 -2.77", "Si 2.80 -1.28 -2.76", "Si 1.08 3.39 -1.58", "Si -1.37 -1.64 -3.09", "Si 3.25 1.47 -1.57"]}}, "lone_adatom": {"binding_against_the_free_atom_eV": {"r²SCAN+rVV10": 1.47, "PBEsol": 1.83, "rev-vdW-DF2": 1.65}, "in_r²SCAN+rVV10": {"each_atom's_nearest_in_the_slab_ang": ["N 2.26, N 2.40, N 2.47, H 2.54, H 2.55"], "heights_over_the_clean_slab's_highest_atom_but_H_ang": [-0.46], "largest_move_of_a_slab_atom_but_H_ang": 0.8, "bader_charge_e": 0.37, "atoms'_Hirshfeld_moments_muB": [3.0], "moment_of_the_cell_muB": 4.0, "highest_filled_and_lowest_empty_level_on_the_mesh_from_the_vacuum_eV": [-2.23, -1.64]}}, "free_atom's_unpaired_electrons": {"r²SCAN+rVV10": 4.0, "PBEsol": 4.0, "rev-vdW-DF2": 3.5, "HSE06+D3(BJ)": 2.0}, "bulk_metal_cohesive_energy_eV": {"r²SCAN+rVV10": 4.88, "PBEsol": 5.82, "rev-vdW-DF2": 5.38}, "clean_slab_in_r²SCAN+rVV10": {"band_edges_from_the_vacuum_on_a_2x2_mesh_through_Gamma_eV": [-4.8, -0.71]}, "other_runs": "Those of the lone adatom, the clean slab and the other references are in this pair's record of two atoms, and each smaller cluster's in its own.", "notes_on_the_results": {"doubts": ["Under the lone adatom, a slab atom over 4.5 Å away moved by 0.8 Å, so its energy may include a change of the surface itself.", "Under the heaped cluster of 2, a slab atom over 4.5 Å away moved by 1.0 Å, so its energy may include a change of the surface itself.", "Under the flat cluster, a slab atom over 4.5 Å away moved by 1.9 Å, so its energy may include a change of the surface itself.", "Under the heaped cluster, a slab atom over 4.5 Å away moved by 1.0 Å, so its energy may include a change of the surface itself.", "With 2 and 3 Ti a reacted structure lies lower in r²SCAN+rVV10, so the intact ones that the energies use are only metastable."]}, "run_times": ["relaxations with a learned potential, and not DFT, 4 runs (123 atoms): 1 to 38 s each on one shared H100.", "search for a cluster's structures on the learned potential PET-MAD-S v1.6.0 (123 atoms): 1,513 s on 8 vCPUs (AMD EPYC).", "search for a cluster's structures on the learned potential PET-OMat-S v1.0.0 (123 atoms): 1,701 s on 8 vCPUs (AMD EPYC).", "r²SCAN+rVV10 points of a first look at a cluster, in the DFT code, 11 runs (123 atoms): 12 to 20 s each on one H100.", "r²SCAN+rVV10 points of a first look at a cluster (first steps chosen on PET-MAD-S v1.6.0, corrected to them), in the DFT code, 5 runs (123 atoms): 23 to 28 s each on one H100.", "r²SCAN+rVV10 points of a first look at a cluster (first steps chosen on PET-OMat-S v1.0.0, corrected to them), in the DFT code, 6 runs (123 atoms): 21 to 28 s each on one H100.", "r²SCAN+rVV10 points that relax a cluster (first steps chosen on PET-OMat-S v1.0.0, corrected to them), in the DFT code, 2 runs (123 atoms): 22 to 29 s each on one H100.", "r²SCAN+rVV10 points that relax a cluster, in the DFT code, 4 runs (123 atoms): 24 to 36 s each on one H100.", "r²SCAN+rVV10 points that relax a cluster, with the search for lower states (first steps chosen on PET-OMat-S v1.0.0, corrected to them), in the DFT code, 2 runs (123 atoms): 45 to 63 s each on one H100.", "r²SCAN+rVV10 points that relax a cluster, with the search for lower states, in the DFT code (123 atoms): 46 s on one H100.", "PBEsol points that relax a cluster, with the search for lower states (first steps chosen on PET-OMat-S v1.0.0, corrected to them), in the DFT code (123 atoms): 57 s on one H100.", "rev-vdW-DF2 points that relax a cluster, with the search for lower states (first steps chosen on PET-OMat-S v1.0.0, corrected to them), in the DFT code (123 atoms): 41 s on one H100.", "r²SCAN+rVV10 single points of a cluster lifted off its slab, with the search for lower states, in the DFT code, 2 runs (3 atoms): 15 to 22 s each on one H100.", "PBEsol points that relax a cluster, with the search for lower states, in the DFT code, 2 runs (123 atoms): 53 to 54 s each on one H100.", "rev-vdW-DF2 points that relax a cluster, with the search for lower states, in the DFT code (123 atoms): 49 s on one H100."]}